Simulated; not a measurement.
{"formula": "FrHgCl2", "space_group": "I4mm", "property": "effective masses", "method": {"name": "r²SCAN+rVV10 without spin–orbit coupling or phonons, as the bare bands' conductivity masses, averaged over each edge's carriers at 300 K", "program": "The DFT code and BoltzTraP2 26.3.1", "known_error": "In our tests against HSE06 with spin–orbit coupling, r²SCAN's mean masses were 8% off for the electrons of 12 semiconductors and 13% off for the holes of nine, which were mostly too light."}, "notes": ["A carrier's mass is the harmonic mean over directions.", "The distance to the next band is the least at one k-point, among the states within 0.1 eV of the edge.", "Spin–orbit coupling on its heavy atoms can change the masses markedly.", "Coordinates of k are in the reciprocal axes of the conventional cell.", "The remaining notes are on the crystal's structure and ground state.", "Nearly all the compounds of Fr from which the hull is built are copies of like elements' compounds, so a missing competing phase is likelier than usual."], "caution": "The crystal's structure or ground state is in some doubt; see the notes after the results.", "structure": {"cell": {"a": 7.576, "c": 9.339}, "sites": [["Fr", "4b", 0, 0.5, 0], ["Hg", "2a", 0, 0, 0.1259], ["Hg", "2a", 0, 0, 0.8365], ["Cl", "8c", 0.243, 0.243, 0.7503]], "relaxed_in": "r²SCAN+rVV10", "starting_structure": "a guess, made by putting other elements into another crystal's structure, with its cell estimated from like compounds, by learned potentials and a fit to DFT's volumes"}, "values": {"electron_mass_mₑ": 0.26, "electron_masses_by_direction_mₑ": {"in the ab plane": 0.82, "along c": 0.11}, "electron_density_of_states_mass_mₑ": 0.54, "effective_density_of_conduction_states_at_300_K_per_cm3": 1e+19, "conduction_bottom_at": "zone-boundary point k = (0, 0, 1)", "distance_to_the_next_conduction_band_eV": 3.85, "hole_mass_mₑ": 0.39, "hole_masses_by_direction_mₑ": {"in the ab plane": 0.67, "along c": 0.21}, "hole_density_of_states_mass_mₑ": 1.2, "effective_density_of_valence_states_at_300_K_per_cm3": 3.2e+19, "valence_top_at": "near k = (0.17, 0.17, 1)", "distance_to_the_next_valence_band_eV": 0.84}, "ground_state": {"method": "r²SCAN+rVV10", "program": "dft", "energy_above_hull_meV_per_atom": 55, "magnetic_order": "none"}, "notes_on_the_results": {"notes": ["The remaining notes are on the crystal's structure and ground state.", "At its size, the gap in r²SCAN+rVV10 is typically 20 to 40% too narrow, by our tests, and can be under half the real one."]}, "run_times": {"this_property": ["r²SCAN+rVV10 single point with band energies, 2 runs (8 atoms, 5×5×5 k-mesh): 36 s (bands at 1 k-point) and 56 s (bands at 27 k-points) on 4 vCPUs (Intel Xeon).", "r²SCAN+rVV10 single point with band energies, 5 runs (8 atoms, 5×5×5 k-mesh): from 32 s (bands at 114 k-points) to 66 s (bands at 320 k-points) on 16 vCPUs (Intel Xeon), summing to 3.9 min.", "BoltzTraP2, band interpolation and Boltzmann transport (8 atoms, 2 bands, 602 irreducible k-points): 11 s on 4 vCPUs (AMD EPYC).", "Together these used 69 vCPU-minutes."]}}